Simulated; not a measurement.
{"reaction": "Al(CH3)3 + Si(OH)2(OSiH3)2 → Al(OSi(OH)(OSiH3)2)(CH3)2 + CH4", "site": "Si(OH)2(OSiH3)2 stands for a geminal silanol. The surface is silica.", "what": "Exchange. It breaks Al–C and H–O, and makes Al–O and H–C.", "about": "In area-selective deposition, unwanted growth often starts at a few sites or flaws of the surface that should stay bare. This is one first reaction at such a site, of a precursor, a fragment of one, an inhibitor, a co-reactant or a by-product. The second reactant is a small molecule that stands for one site of a surface, and its other groups only cap the bonds that would go on into the solid. It's free in the gas, so it lacks the solid's stiffness, crowding and neighbouring sites, and a cap that bends round and binds can set a value or a trend. Each molecule is taken as a monomer, though some dimerise, as many of Al's do. The entropies and rates are those of two free molecules, so they don't give a chance of sticking to a surface. The reaction was listed by rule, so the same pair may react faster in another way, and its molecules may never have been made. A complex may be held by a cap, and needn't be the lowest. Formulas show which atoms were joined at the start, and no multiple bonds.", "method": {"program": "PySCF 2.15.1, in Gaussian basis sets with density fitting. Elements beyond Kr have scalar-relativistic core potentials, and lighter ones no relativity.", "search": "The learned potential OrbMol-v2 searched each molecule's shapes, conformers and spins. It sought the path from random guesses with the bonds half made, and by drawing the free molecules together, and followed each saddle down on both sides. Isomers of one complex are taken to interconvert freely.", "structures": "The lowest few forms of each molecule and the lowest path's saddles were relaxed in ωB97X-D3(BJ), in def2-TZVP with def2-SVP on C and H. So were that path's intermediates, and the reactants' complex and the deepest one where the potential binds them by over 34 kJ/mol, in one whole spin. That functional also gave the harmonic vibrations (by finite differences), the dipoles, the Mayer bond orders and the Hirshfeld charges, whose free atoms are spherical, spin-restricted Hartree–Fock ones.", "energies": "Single points on those structures in def2-TZVPD, with no counterpoise correction. ωB97M-V is the main method, and each molecule has the spin that is lowest in it. Open shells are unrestricted, and so is a singlet saddle, pair's complex or molecule with a partly filled d shell, where ωB97X-D3(BJ) finds that lower. Those states were tested for stability only in that functional, from which the others start. The d⁰ molecules of Cr, Ru and Os were tested too, unless a doubt says otherwise, but are taken as open shells only where all four functionals prefer that by 8 kJ/mol or more, since exact exchange favours it. Other singlet molecules are restricted and untested. r²SCAN has no exact exchange, and usually puts barriers too low. Spin–orbit coupling is left out, but for the levels of free O, OH and halogen atoms, which are from separate first-order PBE0 runs in our DFT code.", "thermal_terms": "Ideal gases at 1 bar, of rigid rotors with unscaled harmonic vibrations, each in one conformer. The entropy of modes under about 100 cm⁻¹ is damped by Grimme's formula. All the methods share these terms.", "rates": "Transition-state theory from the free reactants over each saddle, with Eckart's tunnelling. That is in series with their meeting, as hard spheres 5 Å across, and with the products' parting, by detailed balance with such a meeting (or for a single product, with its falling apart at kT/h). They're forward rates, in the limit of high pressure, with any complex in a steady state. An error of 10 kJ/mol changes one eightfold at 300 °C. The shared entropies' error can be tenfold too, and isn't in the spread."}, "known_errors": ["Against measurements on small molecules, ωB97M-V missed three of our five marks. Its reaction enthalpies are off by 7 kJ/mol on average (8%) in 27 cases with no transition metal, which passed, and by 20 (24%) in 14 with one, which missed. Its 16 rates of abstraction are off threefold on average, which passed. Its 12 other rates are off twentyfold, and their changes between like cases by 106%, which missed. The worst are its only two of transition metals: Ti(NMe2)4 with NH3 is ten million times too slow, for no known reason, and Fe(CO)4 with H2, which changes spin, 20,000 times too fast. Its 20 activation energies are off by 7 kJ/mol (42%), which missed. In that order CCSD(T), which lacks that Ti case, is off by 6%, 16%, elevenfold, eightfold and 21%. Four more cases have no calculated rate. Nearly all the rates are of silanes and germanes, and none is of Mo, W, Ru, Rh or Ir, nor of an exchange between centres, a silylation, an addition to an oxo or a transfer of O.", "In 47 random cases with a rate, most of them small, a separate search from other random starts gave one over ten times higher in 1 (2%), by 300,000 times, and over ten times lower in 2.", "DFT refines only the potential's lowest saddle for a stage, unless that fails. ", "No site's model was checked against a measurement on a surface. So a small difference between two sites may be chance."], "molecules": {"Al(CH3)3": {"spin": "singlet", "reacting_bonds": ["Al–C 1.96 Å, order 1.05"], "dipole_D": 0.01, "symmetry_number": 6}, "Si(OH)2(OSiH3)2": {"spin": "singlet", "reacting_bonds": ["H–O 0.96 Å, order 0.93"], "dipole_D": 1.16, "symmetry_number": 1}, "Al(OSi(OH)(OSiH3)2)(CH3)2": {"search": "This form is from a further search, which drew its ligands' loose donor atoms to the metal. It's 7 kJ/mol under the first search's in ωB97M-V, from which the path was sought.", "spin": "singlet", "reacting_bonds": ["Al–O 1.80 Å, order 0.83"], "charges_e": ["Al +0.53"], "dipole_D": 2.28, "symmetry_number": 1}, "CH4": {"spin": "singlet", "reacting_bonds": ["H–C 1.10 Å, order 1.00"], "dipole_D": 0.0, "symmetry_number": 12}}, "reaction_enthalpy_at_298_K_kJ_mol": {"ωB97M-V": -185.9, "PW6B95-D3(BJ)": -193.3, "PBE0-D3(BJ)": -182.5, "r²SCAN-D4": -190.4, "range": "10.8 kJ/mol, 6% of their mean size", "signs": "agree"}, "of_which_zero_point_kJ_mol": 4.9, "reaction_entropy_at_298_K_J_mol_K": -57.1, "ωB97M-V_reaction_free_energy_at_1_bar_kJ_mol": {"100 °C": -164.5, "200 °C": -158.4, "300 °C": -152.1, "400 °C": -145.7}, "paths": [{"whole_spin": "singlet", "tries": 224, "path": "The lowest found. A lower one may exist.", "stages": [{"saddle_between": "the reactants' complex and the products' complex, by descents on the potential, whose saddle is like this one", "imaginary_mode_cm-1": "1098i", "enthalpy_over_the_free_reactants_at_298_K_kJ_mol": {"ωB97M-V": -28.6, "PW6B95-D3(BJ)": -32.6, "PBE0-D3(BJ)": -38.3, "r²SCAN-D4": -43.9, "range": "15.3 kJ/mol, 43% of their mean size", "signs": "agree"}, "of_which_zero_point_kJ_mol": -2.0, "entropy_at_298_K_J_mol_K": -185.4, "parting": ["Al–C 2.10 Å, order 0.74", "H–O 1.14 Å, order 0.49"], "forming": ["Al–O 1.91 Å, order 0.53", "H–C 1.55 Å, order 0.35"], "other_bonds_between_the_two": ["Al–H 1.82 Å, order 0.15"], "charge_on_the_first_reactants_atoms_e": -0.02, "structure_Å": "Al 0.00 0.00 0.00; C -1.07 -0.24 -1.79; H -2.15 -0.46 -1.75; H -0.85 0.27 -2.74; H -0.57 -1.22 -1.88; C 1.93 0.10 -0.32; H 2.45 0.64 0.49; H 2.16 0.61 -1.27; H 2.39 -0.90 -0.37; C -0.81 -1.02 1.45; H -0.38 -0.75 2.43; H -1.90 -0.85 1.52; H -0.66 -2.10 1.33; O -1.46 4.16 -0.84; H -1.26 5.02 -1.21; Si -0.24 3.31 -0.19; O -0.76 1.75 -0.12; H -1.04 1.10 -1.01; O 1.09 3.46 -1.11; Si 2.70 3.69 -0.84; H 3.07 3.22 0.52; H 3.46 2.93 -1.87; H 3.00 5.13 -0.96; O 0.11 3.76 1.32; Si 0.31 2.99 2.76; H -1.01 2.77 3.40; H 1.15 3.85 3.63; H 0.98 1.69 2.55"}], "lowest_complexes_found": [{"what": "the reactants' complex", "enthalpy_over_the_free_reactants_at_298_K_kJ_mol": {"ωB97M-V": -79.2, "PW6B95-D3(BJ)": -79.6, "PBE0-D3(BJ)": -78.4, "r²SCAN-D4": -80.7, "range": "2.3 kJ/mol, 3% of their mean size", "signs": "agree"}, "entropy_at_298_K_J_mol_K": -194.4, "parting": ["Al–C 1.97 Å, order 1.04", "H–O 0.96 Å, order 0.89"], "forming": ["Al–O 2.02 Å, order 0.42", "H–C 2.80 Å, order 0.00"], "charge_on_the_first_reactants_atoms_e": -0.23}]}], "rates": {"°C": [100, 200, 300, 400], "log10_rate_constant_cm3_per_molecule_and_s": {"ωB97M-V": [-12.1, -12.8, -13.2, -13.5], "PW6B95-D3(BJ)": [-11.6, -12.4, -12.9, -13.2], "PBE0-D3(BJ)": [-10.8, -11.7, -12.4, -12.8], "r²SCAN-D4": [-10.1, -11.1, -11.8, -12.3], "range": [2.0, 1.7, 1.4, 1.2]}, "ωB97M-V_log10_chance_per_collision": [-2.6, -3.4, -3.8, -4.1], "ωB97M-V_limited_at_300_°C_by": "a saddle", "ωB97M-V_tunnelling_factor_at_the_highest_saddle": [1.0, 1.0, 1.0, 1.0]}, "doubts": ["Some of these results are doubtful; see the notes after them."], "notes_on_the_results": {"doubts": ["In the product the new group has bent back and binds the metal again (Al–O 2.05 Å, order 0.41), which lowers its enthalpy and entropy. A surface may not allow that, unless it's by a neighbouring group of the site itself.", "Its highest saddle lies below the free reactants in electronic energy, where transition-state theory overstates the rate. No barrier was sought on the way into the complex before it."]}, "run_times": ["search over shapes, conformers and spins, with the learned potential OrbMol-v2, 4 runs (5 to 23 atoms): 9 to 163 s each on 4 vCPUs (AMD EPYC, Intel Xeon).", "ωB97X-D3(BJ) relaxations and vibrations, and single points in four functionals, in PySCF, 2 runs (5 to 13 atoms): 15 to 320 s each on 4 vCPUs (AMD EPYC).", "ωB97X-D3(BJ) relaxations and vibrations, and single points in four functionals, in PySCF (15 atoms): 1,181 s on 8 vCPUs (AMD EPYC).", "ωB97X-D3(BJ) relaxations and vibrations, and single points in four functionals, in PySCF, 2 runs (23 atoms): 1,415 to 2,337 s each on 16 vCPUs (AMD EPYC).", "search for a reaction's path, with the learned potential OrbMol-v2, 2 runs (28 atoms): 1,005 to 1,245 s each on 16 vCPUs (AMD EPYC).", "ωB97X-D3(BJ) saddle search and vibrations, and single points in four functionals, in PySCF (28 atoms): 4,343 s on 16 vCPUs (AMD EPYC).", "ωB97X-D3(BJ) relaxation of a complex, its vibrations, and single points in four functionals, in PySCF (28 atoms): 3,534 s on 16 vCPUs (AMD EPYC).", "search for forms with a further donor on the metal, with the learned potential OrbMol-v2 (23 atoms): 76 s on 8 vCPUs (AMD EPYC)."]}